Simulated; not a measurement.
{"property": "nucleation of a metal on a surface: a small cluster, flat against heaped", "metal": "Al", "atoms": 4, "substrate": "Mo(110)", "series": ["Al clusters on Mo(110), by the number of atoms", "Clusters of 4 atoms on Mo(110), by the metal", "Clusters of 4 Al atoms, by the substrate"], "slab": "The slab was cut from the bulk crystal, and its lowest 48 atoms are held. Its cell has 96 atoms.", "method": "Plane-wave PAW DFT, with a dipole correction, a 3×3 k-mesh and 0.15 eV of Gaussian smearing, from which the energies are extrapolated to none. r²SCAN+rVV10 (cutoff 450 eV) chose the structures. RPBE (420 eV) and PBEsol (420 eV) relaxed those again wherever they give a value, with no wider search. Each of these has its own lattice constant. In the DFT code each final energy had a search for lower electronic states with collinear spins, which doesn't try every magnetic order. There is no spin–orbit, zero-point or thermal term, and no vibrations were calculated. The free atom is in each method's lowest state, which needn't be the real atom's.", "search": "The learned potentials PET-MAD-S v1.6.0 and PET-OMat-S v1.0.0 (with D3) relaxed 200 random, grown and altered starts, and any that split or came within 4.3 Å of its periodic image was dropped. r²SCAN+rVV10 at 450 eV on a 2×2 k-mesh shifted off Γ began to relax 12 of their low structures, and went on with 5, of which 1 had the full settings. A potential also chose some of the relaxations' steps, but every structure here ends on DFT's own forces (at most 0.06 eV/Å, or 0.08 in the other relaxed methods).", "definitions": "A cluster is heaped if an atom sits on top of others, or stands over 1.2 Å above one and clearly further from the slab, so an upright one counts. Any other is called flat, and can be tilted, puckered or even three-dimensional. Either may be a saddle. One under which a bond of the slab has parted counts apart, as reacted. Reactions, alloying and defects weren't searched for. But for their difference, the energies are of the lower of flat and heaped, and a positive binding is a gain.", "known_errors": "This method missed our own marks against measurements. In r²SCAN+rVV10, dimers' binding on metals had a median error of 47% (0.09 eV; always guessing the measured median gives 34%), too strong in 6 of 14, with the right sign in 10 of 11 changes over 0.1 eV. Lone atoms' binding, nearly all on metals, had a median error of 26% (0.53 eV; always guessing the measured median gives 15%), too strong in 21 of 26, with the right sign in 48 of 62 changes over 0.1 eV. Whether the flat cluster of six is the lower gave the observed wetting in 50 of 59 pairs, and wrongly said 'wets' in 9 and 'does not wet' in 0, while guessing that metals alone are wetted gets 50. No nitride, silica or passivated face was among these. A search of twice the effort from another seed, on 25 random pairs of this sort, ended over 0.1 eV lower for 8 of 129 structures and as much higher for 1 (by at most 1.2 eV, or 11% of that one's binding against free atoms). It found 6 forms that the first hadn't, and missed 3. With a denser mesh (and a metal one layer thicker) or a wider sheet, the binding per atom of 12 clusters of four against free atoms moved by at most 0.09 eV (2%). Heaped less flat moved by at most 0.11 eV (10% of its mean size), but for one case whose new search missed the lowest heap, by 2.0 eV.", "energies_eV": {"binding per atom, against lone adatoms": {"r²SCAN+rVV10": 0.32, "RPBE": 0.28, "PBEsol": 0.31}, "binding of the last atom, against a lone adatom": {"r²SCAN+rVV10": 0.54, "RPBE": 0.47, "PBEsol": 0.52}, "energy per atom over the bulk metal": {"r²SCAN+rVV10": -0.79, "RPBE": -0.66, "PBEsol": -0.72}, "binding per atom, against free atoms": {"r²SCAN+rVV10": 4.53, "RPBE": 3.82, "PBEsol": 4.53}, "binding against two clusters, of 2 and 2 atoms": {"r²SCAN+rVV10": 0.54, "RPBE": 0.48, "PBEsol": 0.53}}, "agreement_on_the_sign": {"binding per atom, against lone adatoms": "all 3 methods agree"}, "forms_not_found": {"heaped": "Of the heaped structures that r²SCAN+rVV10 followed, 2 became flat."}, "structures_in_r²SCAN+rVV10": {"surface_cell_ang": [[10.89, -7.7], [7.26, 10.27]], "flat": {"shape": "planar", "raised_atoms": 0, "distances_between_neighbours_ang": [2.7, 2.7, 2.7, 2.7, 3.2], "each_atom's_nearest_in_the_slab_ang": ["Mo 2.62, Mo 2.65, Mo 2.93, Mo 2.93", "Mo 2.62, Mo 2.65, Mo 2.93, Mo 2.93", "Mo 2.61, Mo 2.61", "Mo 2.61, Mo 2.61"], "heights_over_the_clean_slab's_highest_atom_but_H_ang": [2.02, 2.02, 2.11, 2.11], "largest_move_of_a_slab_atom_but_H_ang": 0.12, "bader_charge_e": 1.68, "atoms'_Hirshfeld_moments_muB": [0.0, 0.0, 0.0, 0.0], "moment_of_the_cell_muB": 0.0, "work_function_eV": 4.58, "binding_within_the_cluster_lifted_off_and_frozen_eV": 6.3, "binding_of_that_frozen_cluster_to_the_slab_eV": 11.81, "distance_to_its_periodic_image_ang": 9.0, "atoms_from_its_middle_ang": ["Al -0.93 -1.31 -0.04", "Al 0.92 1.31 -0.04", "Al 1.77 -1.25 0.04", "Al -1.77 1.25 0.04"], "nearest_slab_atoms_ang": ["Mo -2.75 -0.08 -1.98", "Mo -0.84 2.62 -1.98", "Mo 2.75 0.08 -1.98", "Mo 0.84 -2.62 -1.98", "Mo -1.86 -2.63 -2.10", "Mo 1.86 2.63 -2.10", "Mo 0.00 0.00 -2.15", "Mo -3.59 2.54 -1.97", "Mo 3.59 -2.54 -1.97"]}}, "lone_adatom": {"binding_against_the_free_atom_eV": {"r²SCAN+rVV10": 4.21, "RPBE": 3.54, "PBEsol": 4.22}, "in_r²SCAN+rVV10": {"each_atom's_nearest_in_the_slab_ang": ["Mo 2.54, Mo 2.54, Mo 2.88, Mo 2.88"], "heights_over_the_clean_slab's_highest_atom_but_H_ang": [1.93], "largest_move_of_a_slab_atom_but_H_ang": 0.08, "bader_charge_e": 0.57, "atoms'_Hirshfeld_moments_muB": [0.0], "moment_of_the_cell_muB": 0.0, "work_function_eV": 4.64}}, "free_atom's_unpaired_electrons": {"r²SCAN+rVV10": 1.0, "RPBE": 1.0, "PBEsol": 1.0}, "bulk_metal_cohesive_energy_eV": {"r²SCAN+rVV10": 3.74, "RPBE": 3.16, "PBEsol": 3.81}, "clean_slab_in_r²SCAN+rVV10": {"work_function_eV": 4.75}, "other_runs": "Those of the lone adatom, the clean slab and the other references are in this pair's record of two atoms, and each smaller cluster's in its own.", "run_times": ["search for a cluster's structures on the learned potential PET-MAD-S v1.6.0 (100 atoms): 370 s on 8 vCPUs (AMD EPYC).", "search for a cluster's structures on the learned potential PET-OMat-S v1.0.0 (100 atoms): 259 s on 8 vCPUs (Intel Xeon).", "r²SCAN+rVV10 points of a first look at a cluster (first steps chosen on PET-MAD-S v1.6.0, corrected to them), in the DFT code, 6 runs (100 atoms): 208 to 662 s each on 8 vCPUs (AMD EPYC 9755, Intel Xeon).", "r²SCAN+rVV10 points of a first look at a cluster (first steps chosen on PET-OMat-S v1.0.0, corrected to them), in the DFT code, 6 runs (100 atoms): 212 to 582 s each on 8 vCPUs (AMD EPYC, AMD EPYC 9755, Intel Xeon).", "r²SCAN+rVV10 points that relax a cluster (first steps chosen on PET-MAD-S v1.6.0, corrected to them), in the DFT code, 2 runs (100 atoms): 150 to 308 s each on 8 vCPUs (AMD EPYC, Intel Xeon).", "r²SCAN+rVV10 points that relax a cluster (first steps chosen on PET-OMat-S v1.0.0, corrected to them), in the DFT code, 2 runs (100 atoms): 848 to 1,070 s each on 8 vCPUs (AMD EPYC 9755).", "r²SCAN+rVV10 points that relax a cluster, with the search for lower states (first steps chosen on PET-MAD-S v1.6.0, corrected to them), in the DFT code (100 atoms): 1,072 s on 32 vCPUs (AMD EPYC 9755).", "RPBE points that relax a cluster, with the search for lower states (first steps chosen on PET-MAD-S v1.6.0, corrected to them), in the DFT code (100 atoms): 463 s on 32 vCPUs (AMD EPYC 9755).", "PBEsol points that relax a cluster, with the search for lower states (first steps chosen on PET-MAD-S v1.6.0, corrected to them), in the DFT code (100 atoms): 365 s on 32 vCPUs (Intel Xeon).", "r²SCAN+rVV10 single points of a cluster lifted off its slab, with the search for lower states, in the DFT code (4 atoms): 297 s on 8 vCPUs (AMD EPYC 9755)."]}